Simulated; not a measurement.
{"material": "perovskite SrTiO₃ with 3 Ca for Sr in 8 formula units, with its cations in a quasi-random order, stress-free", "wanted": "its energy against competing phases", "series": ["perovskite SrTiO₃ with 3 M for Sr in 8 formula units, with its cations in a quasi-random order, stress-free: M changes", "perovskite SrTiO₃ with n times 1 Ca for Sr, with its cations in a quasi-random order, stress-free: the share changes", "perovskite ATiO₃ with 3 Ca for A in 8 formula units, with its cations in a quasi-random order, stress-free: A changes"], "method": "Plane-wave PAW DFT in VASP 6.6.1 (a patched build, r10), at 0 K and without spin, in a neutral periodic cell, Sr₅Ca₃Ti₈O₂₄. It has a cutoff of 600 eV, mostly the GW potentials, a correction for Pulay stress, and 8 k-points, moved a quarter of a step off Γ. Its cations' order is the one in that cell whose pair correlations are nearest to a random alloy's. The learned potential PET-MAD searched for distortions from 34 shaken starts, and PBEsol relaxed its lowest 3 minima and went on from the lowest. As the cell repeats, its added Ca atoms form endless sheets of sites under 4 Å apart. Each functional relaxed the atoms and the lattice itself, and went on downhill wherever a vibration at Γ was unstable, alone or with a strain, whose stiffness was taken from the learned potential. So only distortions with this cell's period were tried. Each other phase has its own search and relaxations, in a cell and on a k-mesh of its own. HSE06's energies are for the r²SCAN+rVV10 structures, as PBEsol's on a fine k-mesh plus the hybrid's change from it on a coarse one.", "definitions": "A formula unit is that of the undoped host, SrTiO₃, with its share of any added or missing atoms. Energies have no zero-point or thermal part, and no surfaces. A cell's framework is the bonds of the cations on Ti's sites, up to 1.3 times each one's mean length. The cell counts as its phase while it keeps most of the ideal framework's bonds, gains few others, and keeps roughly its shape, so it may be tilted, distorted, or rebuilt around a dopant. Coordinations are Hoppe's effective ones. Other compounds of these elements, which weren't tried, may lie lower.", "known_errors": ["These energies have no check against measurements for such oxides.", "In four cases, finer k-meshes moved these energies by up to 1.5 meV per formula unit (6% of that difference), and HSE06's by up to 4 meV (1% of that one).", "A doped cell is one arrangement, and not an average over them. So the arrangement, and the cell's shape, can decide the sign of a change, and of a trend with the share.", "The learned potential slightly favours polar forms. Of the first 135 cells that were searched again from another seed, two ended lower, by 1 and 4 meV per formula unit. "], "a_formula_unit_could_split_into": {"perovskite SrTiO₃": 0.625, "perovskite CaTiO₃": 0.375}, "its energy over the compounds into which it could split, in meV per formula unit": {"r²SCAN+rVV10": 69.5, "PBEsol": 60.6, "LDA": 68.9, "HSE06": 59.7, "methods_agree_on_the_sign": "yes"}, "each_phase_in_r²SCAN+rVV10": {"perovskite": {"space_group": "Pm", "a_b_c_A": [3.877, 3.875, 3.858], "volume_per_formula_unit_A3": 57.95, "mean_bond_A_and_coordination": {"Ca": [2.574, 9.1], "Sr": [2.679, 10.2], "Ti": [1.948, 5.9]}, "framework's_bonds": {"ideal": 48, "lost": 0, "new": 0}, "largest_shift_from_an_ideal_site_A": 0.37, "HSE06_gap_eV": 3.73}, "perovskite SrTiO₃": {"space_group": "Cc", "a_b_c_A": [3.899, 3.899, 3.894], "volume_per_formula_unit_A3": 59.2, "mean_bond_A_and_coordination": {"Sr": [2.743, 11.7], "Ti": [1.949, 5.9]}, "framework's_bonds": {"ideal": 24, "lost": 0, "new": 0}, "largest_shift_from_an_ideal_site_A": 0.13, "HSE06_gap_eV": 3.49}, "perovskite CaTiO₃": {"space_group": "Pnma", "a_b_c_A": [3.813, 3.813, 3.802], "volume_per_formula_unit_A3": 55.25, "mean_bond_A_and_coordination": {"Ca": [2.462, 7.7], "Ti": [1.953, 6.0]}, "framework's_bonds": {"ideal": 24, "lost": 0, "new": 0}, "largest_shift_from_an_ideal_site_A": 0.44, "HSE06_gap_eV": 3.97}}, "run_times": ["a search with the learned potential PET-MAD, 3 runs (20 to 40 atoms): 93 to 250 s each on 16 vCPUs (AMD EPYC, Intel Xeon).", "PBEsol relaxation in VASP, 4 runs (40 atoms): 371 to 493 s each on 32 vCPUs (AMD EPYC, Intel Xeon).", "PBEsol forces on displaced atoms in VASP, 8 runs (40 atoms): 1,113 to 2,203 s each on 32 vCPUs (AMD EPYC, Intel Xeon).", "r²SCAN+rVV10 relaxation in VASP (40 atoms): 892 s on 32 vCPUs (AMD EPYC).", "PBEsol permittivity and Born charges by perturbation theory in VASP, 2 runs (40 atoms): 1,821 to 2,004 s each on 32 vCPUs (AMD EPYC).", "r²SCAN+rVV10 forces on displaced atoms in VASP, 8 runs (40 atoms): 693 to 1,189 s each on 32 vCPUs (AMD EPYC, Intel Xeon).", "r²SCAN+rVV10 relaxation under constant forces in VASP, 3 runs (40 atoms): 1,309 to 1,626 s each on 32 vCPUs (AMD EPYC, Intel Xeon).", "r²SCAN+rVV10 levels on a fine mesh in VASP (40 atoms): 607 s on 32 vCPUs (AMD EPYC).", "PBEsol relaxation under constant forces in VASP, 2 runs (40 atoms): 311 to 1,231 s each on 32 vCPUs (AMD EPYC).", "PBEsol levels on a fine mesh in VASP, 2 runs (40 atoms): 461 to 673 s each on 32 vCPUs (AMD EPYC).", "LDA relaxation in VASP (40 atoms): 621 s on 32 vCPUs (AMD EPYC).", "LDA forces on displaced atoms in VASP, 4 runs (40 atoms): 127 to 794 s each on 32 vCPUs (AMD EPYC, Intel Xeon).", "LDA permittivity and Born charges by perturbation theory in VASP (40 atoms): 2,115 s on 32 vCPUs (AMD EPYC).", "LDA relaxation under constant forces in VASP (40 atoms): 561 s on 32 vCPUs (AMD EPYC).", "LDA levels on a fine mesh in VASP (40 atoms): 543 s on 32 vCPUs (Intel Xeon).", "HSE06 single point in VASP, 3 runs (20 to 40 atoms): 371 to 840 s each on 32 vCPUs (AMD EPYC, Intel Xeon).", "dielectric-dependent hybrid single point in VASP (40 atoms): 1,202 s on 32 vCPUs (AMD EPYC).", "PBEsol relaxation in VASP, 4 runs (20 atoms): 103 to 316 s each on 16 vCPUs (AMD EPYC, Intel Xeon).", "PBEsol forces on displaced atoms in VASP, 4 runs (20 atoms): 582 to 1,289 s each on 16 vCPUs (AMD EPYC).", "r²SCAN+rVV10 relaxation in VASP, 3 runs (20 atoms): 293 to 1,237 s each on 16 vCPUs (AMD EPYC).", "PBEsol permittivity and Born charges by perturbation theory in VASP, 2 runs (20 atoms): 872 to 1,308 s each on 16 vCPUs (AMD EPYC).", "r²SCAN+rVV10 forces on displaced atoms in VASP, 6 runs (20 atoms): 498 to 1,066 s each on 16 vCPUs (AMD EPYC, Intel Xeon).", "LDA relaxation in VASP, 2 runs (20 atoms): 141 to 856 s each on 16 vCPUs (AMD EPYC).", "LDA forces on displaced atoms in VASP, 4 runs (20 atoms): 135 to 623 s each on 16 vCPUs (AMD EPYC).", "PBEsol levels on a fine mesh in VASP, 2 runs (20 atoms): 107 to 176 s each on 16 vCPUs (AMD EPYC, Intel Xeon)."]}